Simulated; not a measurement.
{"material": "Cm AlGa₃N₄(010) [wurtzite (11-20)] on P3₁21 GeO₂(10-10)", "family": "junctions of semiconductors and insulators", "design": {"substrate": "GeO2 P3_121", "film": "AlGa3N4", "fit": 1}, "method": "One abrupt interface between two stoichiometric slabs in vacuum, at 0 K, with the film strained to the substrate. Indices are on the axes of each space group's standard setting. Each crystal was relaxed beforehand in r²SCAN+rVV10 in VASP. The learned potential PET-MAD ranked its faces and endings, and with D3 chose the arrangement, and but for magnetic metals and some other magnets set the film's thinning and inner displacements and each slab's far face, which DFT holds as they are. r²SCAN+rVV10 in our DFT code (PAW, 480 eV, dipole correction) relaxed up to 6 Å on each side of the interface, and the same atoms of each slab alone, for up to three pairs of endings. The values are those of the pair with the highest work of separation less the cost of its two cuts, which is the potential's less what the bare slabs gain in DFT. That pair's bare substrate is then looked up in a table, made once beforehand, of the slabs that this library's calculations relaxed for the same cut of that face. The lowest in the same cell and on the same k-mesh is taken, unless one on another mesh, or in a smaller cell that tiles this one, is clearly lower. Any with more paired anions is passed over. The table's slab is run as it stands, in this cell and on this k-mesh, and here it's 0.30 J/m² lower than the search's own. So the work of separation, the substrate's bare levels and the dipole are that slab's. The bare film is the search's own, and may not be its lowest. The field that carries the joined cell's band edges to the interface is still fitted with the search's own slab. Band edges are those of the unstrained bulk crystals in HSE06, plus any spin–orbit shift, lined up by the atoms' potentials in each slab's middle, and followed to the interface along any field there. The spin–orbit shifts of GeO₂ and AlGa₃N₄ are from r²SCAN in VASP.", "check_against_measurements": {"summary": "The valence offsets were compared with published measurements on 103 pairs, whatever face was measured, and the conduction offsets on 40, many of them derived from measured gaps. They were 0.91 and 0.93 eV off (root mean square). Half of the valence offsets were within 0.38 eV, but 19 missed by over 1 eV, and the worst by 3.9 eV. Sorted afterwards, those with a face that is said to be made neutral by a partly filled plane, or with a warning of a field, did no better than predicting no change, and those with a gap of over 6 eV were about 1.2 eV off. The work and the dipole are unchecked. About a fifth of the library was added after this comparison: most of its magnets, ordered alloys and semimetals, every crystal of over 24 atoms, and those with Pr, Nd or a noble gas.", "properties": {"valence offset": {"bar": "missed, with a mean error in a change of 0.92 eV, against a bar of 0.35 and 1.76 for predicting no change", "least_change_taken_as_resolved": "0.95 eV"}, "conduction offset": {"bar": "missed, with a mean error in a change of 0.70 eV, against a bar of 0.35 and 1.42 for predicting no change", "least_change_taken_as_resolved": "0.95 eV"}}}, "known_limit": "Our DFT code often warns that a k-mesh, which is shifted off Γ, lacks the crystal's symmetry. For 107 bulk crystals with that warning, the HSE06 gaps were within 0.1 eV of VASP's. Its effect on the slabs is untested.", "warnings": ["AlGa₃N₄ is a small ordered cell, which stands for a crystal whose mixed atoms are usually disordered. Its gap and band edges may differ from a random one's by a few tenths of an eV.", "Nothing tests how far the two crystals would react in time, or whether this interface could be grown. Other faces, endings or oxygen contents can give very different values."], "caution": "Some of these results are doubtful; see the notes after them.", "substrate": {"formula": "GeO2", "space_group": "P3_121", "lattice_lengths_A": [4.927, 4.927, 5.651], "face": "(10-10)", "cells_in_the_ending": 1, "outer_planes_before_relaxing": "O, GeO at 0.5 Å, GeO at 1.2 Å, O at 1.6 Å", "on_the_relaxed_bare_face": "each element's outermost atom lies at a depth of 0.0 Å for O and 0.6 Å for Ge", "hse06_gap_eV": 5.43, "r2scan_rvv10_gap_without_spin_orbit_coupling_eV": 4.14, "spin_orbit_coupling_included": true, "bare_ionisation_energy_eV": 9.72, "bare_electron_affinity_eV": 4.28}, "film": {"formula": "AlGa3N4", "space_group": "Cm", "lattice_lengths_A": [11.642, 3.161, 5.475], "face": "(010)", "cells_in_the_ending": 1, "outer_planes_before_relaxing": "AlGa₃N₄, AlGa₃N₄ at 1.6 Å", "on_the_relaxed_bare_face": "each element's outermost atom lies at a depth of 0.0 Å for N, 0.2 Å for Ga and 0.3 Å for Al", "note": "The lattice lengths are the unstrained crystal's, and the bare levels the strained film's.", "hse06_gap_eV": 3.73, "r2scan_rvv10_gap_without_spin_orbit_coupling_eV": 2.87, "spin_orbit_coupling_included": true, "bare_ionisation_energy_eV": 6.66, "bare_electron_affinity_eV": 2.92}, "fit": "1 cell of AlGa₃N₄(010) on 2 of GeO₂(10-10), with [001] along [0001], in 55.7 Å² and 186 atoms; the film is strained by +3.2% and −4.1% in the plane and +0.1% along its normal", "values": {"valence_offset_eV": 1.19, "conduction_offset_eV": -0.51, "work_of_separation_J_per_m2": 2.34, "shortest_distance_across_A": 1.75, "interface_dipole_eV": -1.87, "alignment": "straddling (type I), with the lower conduction edge in AlGa₃N₄ and the higher valence edge in AlGa₃N₄"}, "standard_errors": {}, "definitions": {"valence_offset_eV": "The film's valence edge less the substrate's.", "conduction_offset_eV": "The film's conduction edge less the substrate's.", "work_of_separation_J_per_m2": "The energy to part the interface into two relaxed slabs, with the film still strained.", "shortest_distance_across_A": "The shortest distance between an atom of the substrate and one of the film.", "interface_dipole_eV": "How far joining raises the film's levels against the substrate's, from where a common vacuum level puts them."}, "search": ["the learned potential PET-MAD, with D3's dispersion, relaxed 64 placings of 2 pairs of endings, and has a work of separation of 2.52 J/m² for this one, against its own bare slabs", "GeO₂ ends, before relaxing and in one cell of its face, in O, GeO at 0.5 Å, GeO at 1.2 Å, O at 1.6 Å", "AlGa₃N₄ ends, before relaxing and in one cell of its face, in AlGa₃N₄, AlGa₃N₄ at 1.6 Å", "AlGa₃N₄'s indices are on its ordered cell's axes, and its (010) is the (11-20) face of its parent wurtzite"], "other_endings": ["with GeO₂ ending in O, Ge at 0.4 Å, O at 0.7 Å, O at 1.7 Å, the search's own cells rank 1.19 J/m² behind in the same DFT, and that pair was taken no further"], "bonding": "shortest distance across 1.75 Å (Al–O, the film's atom first); contacts within 1.17 times their covalent radii and 0.7 Å of both atoms' shortest: Al–O 1.8 per nm² at 1.75 Å, Ga–O 5.4 per nm² at 1.84–1.99 Å, N–Ge 7.2 per nm² at 1.93–1.95 Å", "structure": {"cell_A": [[0.0, 5.651, 0.0], [-9.855, 0.0, 0.0], [0.0, 0.0, 51.84]], "symbols": "O Ge O O O Ge Ge O O O Ge O O O Ge Ge O O O Ge O O O Ge Ge O O O Ge O O O Ge Ge O O O Ge O O O Ge Ge O O O Ge O O O Ge Ge O O O Ge O O O Ge Ge O O O Ge O O O Ge Ge O O O Ge O O O Ge Ge O O O Ge O O O Ge Ge O O Ga Ga Ga Al N N N N Ga Ga Ga Al N N N N Ga Ga Ga Al N N N N Ga Ga Ga Al N N N N Ga Ga Ga Al N N N N Ga Ga Ga Al N N N N Ga Ga Ga Al N N N N Ga Ga Ga Al N N N N Ga Ga Ga Al N N N N Ga Ga Ga Al N N N N Ga Ga Ga Al N N N N Ga Ga Ga Al N N N N", "substrate_atoms": 90, "positions_from_the_learned_potential_A": [[-1.48, 0.46, 6.77], [-5.71, 1.81, 7.67], [-0.93, 3.27, 6.73], [-4.05, 1.37, 8.02], [-3.2, 4.32, 8.15], [-1.56, 4.6, 7.66], [-4.01, 5.57, 9.03], [-0.7, 4.96, 9.19], [-1.46, 2.23, 9.21], [-3.31, 0.39, 10.54], [-2.27, 1.8, 10.69], [-3.22, 3.22, 11.04], [-1.17, 1.4, 11.99], [-0.56, 4.26, 12.34], [-3.83, 3.77, 12.58], [-1.36, 0.0, 13.03], [-3.02, 5.16, 13.27], [-3.63, 2.37, 13.62], [-0.74, 0.49, 14.59], [-4.66, 1.88, 14.94], [-0.74, 3.28, 15.29], [-3.63, 1.4, 16.26], [-3.02, 4.26, 16.61], [-1.36, 3.77, 16.84], [-3.83, 0.0, 17.3], [-0.56, 5.16, 17.54], [-1.17, 2.37, 17.89], [-3.2, 0.49, 18.86], [-2.2, 1.88, 19.21], [-3.2, 3.28, 19.56], [-1.17, 1.4, 20.53], [-0.56, 4.26, 20.88], [-3.83, 3.77, 21.11], [-1.35, 0.0, 21.57], [-3.01, 5.17, 21.77], [-3.65, 2.41, 22.18], [-0.63, 0.4, 23.09], [-4.42, 1.64, 23.54], [-0.28, 2.89, 24.49], [-3.05, 1.0, 24.38], [-2.48, 4.31, 25.44], [-1.25, 3.11, 25.88], [-3.19, 0.28, 26.0], [-0.04, 0.44, 26.3], [-2.45, 2.01, 26.65], [-6.4, 0.46, 6.77], [-0.78, 1.81, 7.67], [-5.86, 3.27, 6.73], [-8.98, 1.37, 8.02], [-8.13, 4.32, 8.15], [-6.49, 4.6, 7.66], [-8.94, 5.57, 9.03], [-5.63, 4.96, 9.19], [-6.39, 2.23, 9.21], [-8.24, 0.39, 10.54], [-7.2, 1.8, 10.69], [-8.15, 3.22, 11.04], [-6.1, 1.4, 11.99], [-5.49, 4.26, 12.34], [-8.75, 3.77, 12.58], [-6.29, 0.0, 13.03], [-7.95, 5.16, 13.27], [-8.56, 2.37, 13.62], [-5.66, 0.49, 14.59], [-9.59, 1.88, 14.94], [-5.66, 3.28, 15.29], [-8.56, 1.4, 16.26], [-7.95, 4.26, 16.61], [-6.29, 3.77, 16.84], [-8.75, 0.0, 17.3], [-5.49, 5.16, 17.54], [-6.1, 2.37, 17.89], [-8.13, 0.49, 18.86], [-7.13, 1.88, 19.21], [-8.13, 3.28, 19.56], [-6.1, 1.4, 20.53], [-5.49, 4.26, 20.88], [-8.75, 3.77, 21.11], [-6.27, 0.01, 21.57], [-7.93, 5.17, 21.77], [-8.57, 2.41, 22.19], [-5.55, 0.41, 23.1], [-9.34, 1.63, 23.54], [-5.23, 2.91, 24.48], [-8.01, 0.94, 24.38], [-7.44, 4.28, 25.51], [-6.18, 3.09, 25.89], [-8.14, 0.28, 26.02], [-4.95, 0.44, 26.22], [-7.38, 1.98, 26.64], [-8.39, 0.91, 44.85], [-1.01, 2.41, 44.84], [-3.46, 0.89, 44.84], [-5.92, 2.4, 44.82], [-0.34, 0.69, 45.0], [-2.82, 2.61, 45.11], [-5.27, 0.73, 45.04], [-7.67, 2.6, 45.08], [-3.37, 3.55, 43.53], [-5.83, 5.38, 43.51], [-8.29, 3.54, 43.53], [-0.89, 5.39, 43.5], [-5.3, 3.5, 43.46], [-7.74, 5.39, 43.48], [-0.36, 3.58, 43.48], [-2.77, 5.39, 43.49], [-8.3, 0.71, 41.88], [-0.9, 2.57, 41.87], [-3.36, 0.7, 41.87], [-5.83, 2.57, 41.87], [-0.38, 0.67, 41.89], [-2.82, 2.57, 41.91], [-5.29, 0.74, 41.9], [-7.71, 2.57, 41.91], [-3.37, 3.53, 40.31], [-5.83, 5.4, 40.32], [-8.29, 3.52, 40.31], [-0.9, 5.4, 40.31], [-5.31, 3.5, 40.31], [-7.75, 5.38, 40.31], [-0.36, 3.57, 40.32], [-2.77, 5.38, 40.31], [-8.3, 0.7, 38.73], [-0.9, 2.57, 38.73], [-3.36, 0.69, 38.73], [-5.82, 2.58, 38.73], [-0.38, 0.68, 38.73], [-2.82, 2.56, 38.73], [-5.29, 0.75, 38.73], [-7.7, 2.55, 38.73], [-3.37, 3.53, 37.15], [-5.83, 5.4, 37.15], [-8.29, 3.52, 37.15], [-0.9, 5.4, 37.15], [-5.31, 3.5, 37.15], [-7.75, 5.38, 37.15], [-0.36, 3.57, 37.15], [-2.77, 5.38, 37.15], [-8.3, 0.7, 35.56], [-0.9, 2.57, 35.57], [-3.36, 0.69, 35.56], [-5.82, 2.58, 35.57], [-0.38, 0.68, 35.57], [-2.82, 2.56, 35.57], [-5.29, 0.75, 35.57], [-7.7, 2.55, 35.56], [-3.37, 3.53, 33.98], [-5.83, 5.4, 33.98], [-8.29, 3.52, 33.98], [-0.9, 5.4, 33.98], [-5.31, 3.5, 33.98], [-7.75, 5.38, 33.98], [-0.36, 3.57, 33.98], [-2.77, 5.38, 33.98], [-8.3, 0.71, 32.42], [-0.9, 2.57, 32.39], [-3.36, 0.7, 32.41], [-5.83, 2.58, 32.4], [-0.38, 0.67, 32.41], [-2.82, 2.56, 32.41], [-5.29, 0.75, 32.41], [-7.7, 2.56, 32.41], [-3.38, 3.53, 30.84], [-5.83, 5.39, 30.84], [-8.29, 3.52, 30.84], [-0.9, 5.39, 30.84], [-5.32, 3.49, 30.79], [-7.74, 5.38, 30.86], [-0.36, 3.56, 30.78], [-2.77, 5.37, 30.85], [-8.29, 0.69, 29.28], [-0.92, 2.54, 29.2], [-3.34, 0.68, 29.27], [-5.85, 2.54, 29.21], [-0.37, 0.67, 29.28], [-2.84, 2.55, 29.29], [-5.26, 0.74, 29.28], [-7.72, 2.55, 29.28], [-3.37, 3.43, 27.66], [-5.76, 5.4, 27.72], [-8.3, 3.42, 27.65], [-0.82, 5.4, 27.71], [-5.29, 3.47, 27.56], [-7.68, 5.29, 27.79], [-0.35, 3.53, 27.53], [-2.71, 5.28, 27.77]], "relaxed_positions_A": [[-1.48, 0.46, 6.77], [-5.71, 1.81, 7.67], [-0.93, 3.27, 6.73], [-4.05, 1.37, 8.02], [-3.2, 4.32, 8.15], [-1.56, 4.6, 7.66], [-4.01, 5.57, 9.03], [-0.7, 4.96, 9.19], [-1.46, 2.23, 9.21], [-3.31, 0.39, 10.54], [-2.27, 1.8, 10.69], [-3.22, 3.22, 11.04], [-1.17, 1.4, 11.99], [-0.56, 4.26, 12.34], [-3.83, 3.77, 12.58], [-1.36, 0.0, 13.03], [-3.02, 5.16, 13.27], [-3.63, 2.37, 13.62], [-0.74, 0.49, 14.59], [-4.66, 1.88, 14.94], [-0.74, 3.28, 15.29], [-3.63, 1.4, 16.26], [-3.02, 4.26, 16.61], [-1.36, 3.77, 16.84], [-3.83, 0.0, 17.3], [-0.56, 5.16, 17.54], [-1.17, 2.37, 17.89], [-3.2, 0.49, 18.86], [-2.2, 1.88, 19.21], [-3.2, 3.28, 19.56], [-1.17, 1.4, 20.53], [-0.56, 4.26, 20.88], [-3.83, 3.77, 21.11], [-1.35, 0.0, 21.56], [-3.01, 5.17, 21.77], [-3.64, 2.41, 22.18], [-0.64, 0.41, 23.1], [-4.41, 1.64, 23.53], [-0.27, 2.89, 24.48], [-3.06, 0.98, 24.37], [-2.46, 4.32, 25.43], [-1.25, 3.11, 25.87], [-3.18, 0.28, 25.99], [-0.03, 0.46, 26.32], [-2.46, 2.01, 26.63], [-6.4, 0.46, 6.77], [-0.78, 1.81, 7.67], [-5.86, 3.27, 6.73], [-8.98, 1.37, 8.02], [-8.13, 4.32, 8.15], [-6.49, 4.6, 7.66], [-8.94, 5.57, 9.03], [-5.63, 4.96, 9.19], [-6.39, 2.23, 9.21], [-8.24, 0.39, 10.54], [-7.2, 1.8, 10.69], [-8.15, 3.22, 11.04], [-6.1, 1.4, 11.99], [-5.49, 4.26, 12.34], [-8.75, 3.77, 12.58], [-6.29, 0.0, 13.03], [-7.95, 5.16, 13.27], [-8.56, 2.37, 13.62], [-5.66, 0.49, 14.59], [-9.59, 1.88, 14.94], [-5.66, 3.28, 15.29], [-8.56, 1.4, 16.26], [-7.95, 4.26, 16.61], [-6.29, 3.77, 16.84], [-8.75, 0.0, 17.3], [-5.49, 5.16, 17.54], [-6.1, 2.37, 17.89], [-8.13, 0.49, 18.86], [-7.13, 1.88, 19.21], [-8.13, 3.28, 19.56], [-6.1, 1.4, 20.53], [-5.49, 4.26, 20.88], [-8.75, 3.77, 21.11], [-6.28, 0.0, 21.57], [-7.94, 5.17, 21.77], [-8.56, 2.41, 22.18], [-5.56, 0.41, 23.1], [-9.34, 1.63, 23.52], [-5.22, 2.91, 24.47], [-8.01, 0.92, 24.37], [-7.43, 4.28, 25.5], [-6.17, 3.08, 25.88], [-8.13, 0.28, 26.01], [-4.94, 0.45, 26.23], [-7.38, 1.98, 26.62], [-8.39, 0.9, 44.85], [-1.02, 2.4, 44.84], [-3.47, 0.88, 44.85], [-5.93, 2.4, 44.83], [-0.35, 0.68, 45.01], [-2.82, 2.61, 45.11], [-5.27, 0.73, 45.04], [-7.68, 2.59, 45.08], [-3.38, 3.55, 43.53], [-5.83, 5.38, 43.52], [-8.29, 3.54, 43.54], [-0.9, 5.39, 43.5], [-5.3, 3.5, 43.47], [-7.74, 5.39, 43.49], [-0.36, 3.58, 43.48], [-2.77, 5.39, 43.49], [-8.31, 0.71, 41.88], [-0.9, 2.56, 41.88], [-3.37, 0.7, 41.88], [-5.83, 2.57, 41.88], [-0.39, 0.66, 41.9], [-2.83, 2.57, 41.92], [-5.29, 0.74, 41.9], [-7.71, 2.57, 41.91], [-3.38, 3.52, 40.32], [-5.83, 5.4, 40.32], [-8.29, 3.51, 40.32], [-0.9, 5.4, 40.32], [-5.31, 3.5, 40.32], [-7.75, 5.38, 40.32], [-0.37, 3.57, 40.32], [-2.78, 5.37, 40.32], [-8.3, 0.7, 38.74], [-0.9, 2.57, 38.74], [-3.36, 0.69, 38.74], [-5.83, 2.57, 38.74], [-0.38, 0.67, 38.74], [-2.83, 2.55, 38.74], [-5.29, 0.74, 38.74], [-7.7, 2.55, 38.74], [-3.38, 3.52, 37.15], [-5.83, 5.4, 37.15], [-8.29, 3.51, 37.15], [-0.9, 5.4, 37.15], [-5.31, 3.5, 37.15], [-7.75, 5.38, 37.15], [-0.37, 3.57, 37.15], [-2.78, 5.37, 37.15], [-8.3, 0.7, 35.57], [-0.9, 2.57, 35.57], [-3.36, 0.69, 35.57], [-5.83, 2.57, 35.57], [-0.38, 0.67, 35.57], [-2.83, 2.55, 35.57], [-5.29, 0.74, 35.57], [-7.7, 2.55, 35.57], [-3.38, 3.52, 33.99], [-5.83, 5.4, 33.99], [-8.29, 3.51, 33.99], [-0.9, 5.4, 33.99], [-5.31, 3.5, 33.99], [-7.75, 5.38, 33.99], [-0.37, 3.57, 33.99], [-2.78, 5.37, 33.99], [-8.31, 0.7, 32.42], [-0.9, 2.57, 32.39], [-3.36, 0.69, 32.42], [-5.83, 2.57, 32.4], [-0.38, 0.67, 32.41], [-2.82, 2.56, 32.41], [-5.29, 0.74, 32.41], [-7.71, 2.55, 32.41], [-3.38, 3.52, 30.84], [-5.83, 5.39, 30.84], [-8.29, 3.52, 30.83], [-0.9, 5.39, 30.84], [-5.32, 3.49, 30.79], [-7.75, 5.38, 30.86], [-0.37, 3.56, 30.78], [-2.77, 5.37, 30.85], [-8.29, 0.69, 29.27], [-0.91, 2.54, 29.19], [-3.33, 0.68, 29.27], [-5.85, 2.54, 29.2], [-0.36, 0.66, 29.28], [-2.83, 2.55, 29.29], [-5.26, 0.74, 29.28], [-7.72, 2.54, 29.28], [-3.37, 3.42, 27.66], [-5.76, 5.4, 27.72], [-8.29, 3.42, 27.64], [-0.82, 5.4, 27.71], [-5.29, 3.46, 27.56], [-7.68, 5.28, 27.79], [-0.35, 3.53, 27.52], [-2.71, 5.28, 27.76]], "largest_force_eV_per_A": 0.053}, "notes_on_the_results": {"warnings": ["The joined cell has rearranged, moving an atom of O in GeO₂ by 1.4 Å, and another search could end elsewhere.", "The crystals have begun to react or mix, and the values include that. These atoms have lost at least half of their shortest bonds to their own crystal, and are bonded to the other: 1 O of GeO₂ (from Ge to Al) and 1 O of GeO₂ (from Ge to Ga).", "Alone, the slab of GeO₂ has rearranged, moving an atom of O by 2.2 Å. Its bare levels are that slab's, and the work is measured against it.", "The method joins the film to the table's slab again only where under 0.5 J/m² of work is left, so this joined cell is the search's own, and may not be the lowest. A lower one would have a higher work, and could have another line-up and dipole.", "The comparison with measurements had each search's own bare slabs and joined cell, so it doesn't test a work that is found this way."]}, "run_times": ["structure search with the learned potential PET-MAD and D3 (186 atoms): 590 s on 16 vCPUs (Intel Xeon).", "r²SCAN+rVV10 potentials and edges of a bulk crystal in our DFT code, 2 runs (8 to 9 atoms): 4 to 8 s each on 16 vCPUs (AMD EPYC, Intel Xeon).", "HSE06 band edges of a bulk crystal in our DFT code, 2 runs (8 to 9 atoms): 9 to 14 s each on 16 vCPUs (AMD EPYC, Intel Xeon).", "r²SCAN+rVV10 relaxation of a slab in our DFT code, 5 runs (90 to 186 atoms): 98 to 303 s each on 16 vCPUs (Intel Xeon).", "r²SCAN+rVV10 single point of a slab in our DFT code, 5 runs (90 to 186 atoms): 43 to 324 s each on 16 vCPUs (Intel Xeon).", "r²SCAN+rVV10 single point of the table's slab in our DFT code (90 atoms): 41 s on 16 vCPUs (Intel Xeon).", "HSE06 band edges of GeO₂, at listed points and over the zone, in our DFT code (9 atoms): 12 s on 16 vCPUs (Intel Xeon).", "HSE06 band edges of AlGa₃N₄, at listed points and over the zone, in our DFT code (8 atoms): 19 s on 16 vCPUs (AMD EPYC)."]}